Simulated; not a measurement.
{"property": "energy of slip along a plane", "host": "Ti2AlC", "host_structure": "MAX-phase", "slip": "slip by 1/3[2 -1 -1 0] on (0 1 -1 0)", "series": ["The slip by 1/3[2 -1 -1 0] on (0 1 -1 0) in MAX-phase crystals", "Slip in MAX-phase Ti2AlC"], "definition": "It's the generalised stacking-fault energy: the excess over the perfect crystal, for each unit of area, as the crystal above a plane slips on that below. Its highest value is the unstable fault energy, and isn't a dislocation's Peierls barrier. On the straight path the atoms and the cell relax only along the normal. Its second half mirrors its first. No atom relaxes along the vector, and the plane keeps its smallest cell, so a lower route may exist. This slip was chosen for its wide gap and short vector, and needn't be one that the crystal uses. Where the plane has unlike gaps between its layers of atoms, the curve is for one of them, which the structure shows.", "method": "r²SCAN, with plane waves and PAW, in a leaning periodic cell of 64 atoms with no vacuum, and one slip plane in its 21 Å. The learned potential PET-MAD mapped 121 shifts, up to 1.1 Å to either side of the straight path. It found no route over 4% lower, and r²SCAN's top fell by under 2% when it was shaken and freed sideways. The plane waves faded out smoothly about a cutoff of 390 eV, with Gaussian smearing of 0.2 eV, and energies are taken to zero width. It was relaxed on 11×3×2 (generalised) k-points, and its energy is on 18×4×2 (generalised). The DFT code's search for lower electronic states ran on each final structure, on the coarser mesh, and included magnetic ones. PBEsol, RPBE and LDA repeated the highest points as single points on r²SCAN's structures, at 390, 390 and 390 eV. The structures were scaled by 0.994 for PBEsol, 1.009 for RPBE and 0.986 for LDA, which brings the pure host to that functional's own volume. There is no spin–orbit coupling, and no vibration or temperature. Neighbours are listed out to 2.57 Å, or to 1.22 times the nearest one's distance if that is more.", "known_errors": "The energy of slip hasn't been checked against measurements. Cells half as long again moved six curves' tops by 0.3% on average. A search on a wider grid, with about four times the points, found no lower unbroken path for any of 20 curves drawn at random.", "doubts": ["Some of these results are doubtful; see the notes after them."], "geometry_r2SCAN": {"vector_in_the_printed_cells_ang": [-3.055, 0.0, 0.0], "its_length_ang": 3.055, "gap_between_the_atomic_planes_ang": 0.882}, "straight_path": {"highest_energy_mJ_per_m2": {"r2SCAN": 2823, "PBEsol": 2792, "RPBE": 2582, "LDA": 2832}, "agreement": "The methods agree on the sign. They span 250, or 9% of their mean size.", "its_share_of_the_vector": 0.5, "steepest_slope_r2SCAN_GPa": 28.97, "curve_r2SCAN": {"share_of_the_vector": [0.083, 0.167, 0.25, 0.333, 0.417, 0.5], "energy_mJ_per_m2": [239, 846, 1572, 2216, 2664, 2823], "restoring_stress_GPa": [17.92, 27.7, 27.63, 21.68, 12.3, 0.0], "expansion_along_the_normal_ang": [0.02, 0.07, 0.14, 0.2, 0.23, 0.24], "largest_moment_muB": [0.0, 0.0, 0.0, 0.0, 0.0, 0.29], "shortest_distance_across_the_plane_ang": ["C–Ti 2.13", "C–Ti 2.22", "Ti–C 2.34", "C–Ti 2.47", "Ti–Ti 2.57", "Ti–Ti 2.55"]}, "at_the_highest_point_r2SCAN": {"on_the_coarser_mesh_mJ_per_m2": 2826, "nearest_inequivalent_atoms": [{"element": "C", "height_ang": -1.21, "neighbours_ang": "2 Ti at 2.076, 2 Ti at 2.138, 1 Ti at 2.162", "bader_charge_e": -1.95, "moment_muB": 0.0}, {"element": "Al", "height_ang": -0.71, "neighbours_ang": "2 Ti at 2.693, 2 Ti at 2.709, 2 Al at 2.886, 2 Al at 3.055, 1 Al at 3.154", "bader_charge_e": -0.74, "moment_muB": 0.03}, {"element": "Ti", "height_ang": -0.4, "neighbours_ang": "2 C at 2.076, 1 Ti at 2.547", "bader_charge_e": 1.28, "moment_muB": 0.29}, {"element": "Ti", "height_ang": 0.71, "neighbours_ang": "2 C at 2.076, 1 Ti at 2.547", "bader_charge_e": 1.28, "moment_muB": 0.29}, {"element": "Al", "height_ang": 1.03, "neighbours_ang": "2 Ti at 2.693, 2 Ti at 2.709, 2 Al at 2.886, 2 Al at 3.055, 1 Al at 3.154", "bader_charge_e": -0.74, "moment_muB": 0.03}, {"element": "C", "height_ang": 1.53, "neighbours_ang": "2 Ti at 2.076, 2 Ti at 2.138, 1 Ti at 2.162", "bader_charge_e": -1.95, "moment_muB": 0.0}], "cell_ang": [[3.055, 0.0, 0.0], [0.0, 13.716, 0.0], [-1.527, 0.0, 21.404]], "atoms_ang": ["Ti 0.000 8.004 0.517", "Ti 0.000 12.570 0.517", "Al 0.000 3.429 0.519", "C 1.527 0.000 1.402", "C 1.527 6.858 1.402", "Ti 0.000 1.146 2.281", "Ti 0.000 5.712 2.281", "Al 0.000 10.287 2.269", "Ti 1.527 8.004 3.167", "Ti 1.527 12.570 3.167", "Al 1.527 3.429 3.173", "C 0.000 0.000 4.045", "C 0.000 6.858 4.045", "Ti 1.527 1.146 4.933", "Ti 1.527 5.712 4.933", "Al 1.527 10.287 4.904", "Ti 0.000 8.004 5.811", "Ti 0.000 12.570 5.811", "Al 0.000 3.429 5.820", "C 1.527 0.000 6.699", "C 1.527 6.858 6.699", "Ti 0.000 1.146 7.577", "Ti 0.000 5.712 7.577", "Al 0.000 10.287 7.457", "Ti 1.527 8.004 8.448", "Ti 1.527 12.570 8.448", "Al 1.527 3.429 8.500", "C 0.000 0.000 9.410", "C 0.000 6.858 9.410", "Ti 1.527 1.146 10.224", "Ti 1.527 5.712 10.224", "Al 1.527 10.287 9.906", "Ti 1.527 8.004 11.335", "Ti 1.527 12.570 11.335", "Al 1.527 3.429 11.654", "C 0.000 0.000 12.149", "C 0.000 6.858 12.149", "Ti 1.527 1.146 13.112", "Ti 1.527 5.712 13.112", "Al 1.527 10.287 13.059", "Ti 0.000 8.004 13.982", "Ti 0.000 12.570 13.982", "Al 0.000 3.429 14.102", "C 1.527 0.000 14.860", "C 1.527 6.858 14.860", "Ti 0.000 1.146 15.748", "Ti 0.000 5.712 15.748", "Al 0.000 10.287 15.740", "Ti 1.527 8.004 16.627", "Ti 1.527 12.570 16.627", "Al 1.527 3.429 16.656", "C 0.000 0.000 17.515", "C 0.000 6.858 17.515", "Ti 1.527 1.146 18.393", "Ti 1.527 5.712 18.393", "Al 1.527 10.287 18.386", "Ti 0.000 8.004 19.278", "Ti 0.000 12.570 19.278", "Al 0.000 3.429 19.290", "C 1.527 0.000 20.158", "C 1.527 6.858 20.158", "Ti 0.000 1.146 21.042", "Ti 0.000 5.712 21.042", "Al 0.000 10.287 21.040"]}}, "perfect_crystal_r2SCAN": {"space_group": "P6_3/mmc (194)", "unstrained_cell_to_which_the_indices_refer": {"a_ang": 3.055, "b_ang": 3.055, "c_ang": 13.716, "alpha": 90.0, "beta": 90.0, "gamma": 120.0}, "bulk_modulus_at_fixed_shape_and_sites_GPa": 170, "atoms": [{"element": "Ti", "neighbours_ang": "3 C at 2.103", "bader_charge_e": 1.44}, {"element": "Al", "neighbours_ang": "6 Ti at 2.885, 6 Al at 3.055", "bader_charge_e": -0.82}, {"element": "C", "neighbours_ang": "6 Ti at 2.103", "bader_charge_e": -2.07}]}, "notes_on_the_results": {"doubts": ["r²SCAN gave atoms moments of up to 0.29 μB, though the host isn't a magnet. It tends to overstate metals' magnetism."]}, "run_times": ["r²SCAN relaxation of the perfect crystal, in the DFT code (8 atoms): 49 s on 8 vCPUs (AMD EPYC).", "a search of paths of slip on the learned potential PET-MAD (40 atoms): 59 s on 16 vCPUs (AMD EPYC).", "r²SCAN single points of the perfect crystal, in the DFT code (64 atoms): 168 s on 8 vCPUs (AMD EPYC).", "r²SCAN relaxations and single points along a slip, in the DFT code, 7 runs (64 atoms): 202 to 2,042 s each on 16 vCPUs (AMD EPYC).", "PBEsol search for the perfect crystal's volume, in the DFT code (8 atoms): 16 s on 8 vCPUs (AMD EPYC).", "PBEsol single points on r²SCAN's structures, in the DFT code (64 atoms): 195 s on 16 vCPUs (AMD EPYC).", "RPBE search for the perfect crystal's volume, in the DFT code (8 atoms): 19 s on 8 vCPUs (AMD EPYC).", "RPBE single points on r²SCAN's structures, in the DFT code (64 atoms): 239 s on 16 vCPUs (AMD EPYC).", "LDA search for the perfect crystal's volume, in the DFT code (8 atoms): 14 s on 8 vCPUs (AMD EPYC).", "LDA single points on r²SCAN's structures, in the DFT code (64 atoms): 174 s on 16 vCPUs (AMD EPYC)."]}